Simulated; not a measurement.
{"film": "amorphous In–Ga–Zn oxide (In:Ga:Zn = 3:2:1)", "defect": "an added H₂ molecule", "series": "H₂ molecules in amorphous In–Ga–Zn oxide (In:Ga:Zn = 3:2:1), from site to site", "method": "Plane-wave PAW DFT in our DFT code, at the one k-point (¼, ¼, ¼) and at the film's own fixed lattice. r²SCAN found the structures, with the middle of a smooth cutoff at 330 eV in the searches and then at 540 eV. HSE06, DD-PBE0 and HISS are single points at those structures, at 510 eV. DD-PBE0 has 1/ε∞ = 0.267 of exact exchange, by the film's calculated ε∞, and HISS is a double range-separated hybrid. An even number of electrons was relaxed without spin, and then tested for a lower magnetic state in r²SCAN, but in the hybrids only at saddles with a narrow gap. \"HSE06, relaxed\" is no single point, but has each structure converged again in HSE06. At each charge DFT relaxed starting structures about the site, and for a full shell that stayed there a learned potential proposed more. The lowest form at the site was taken, which needn't be the lowest in the cell. Where hops were searched, it then settled, step by step, into any lower minimum that it reaches with its electrons kept, either over less than 0.2 eV or, if that minimum is no hop away, by a way no higher than its lowest hop. Values are for the settled form unless they say otherwise. Only intact H₂ was searched, and a split pair may lie lower. Its turning is treated as a harmonic vibration, which is crude in a wide void. A hop moves an O or H by over 1.5 Å to another site, or changes what an H is bonded to. It keeps any trapped electrons at every minimum and saddle on its way, and in r²SCAN has a barrier back of at least 0.15 eV. Its barrier is r²SCAN's highest saddle over the start, with no zero-point energy or correction for images. Where it has several, those within 0.1 eV of that one were tested too, and some lower ones, as where its prefactor is large. Its rate adds the waiting time over any of them that lengthens the wait by a quarter or more in some method. An untested one may still be the slowest. A rate is along that one way, and counts no time in any minimum but the start. A hop's end may fall further. A single hop may be undone, so these aren't the activation energies of diffusion. Climbing-image nudged elastic bands (NEBs) ran towards the likeliest neighbouring minima. A saddle was sought at each hump, and any that converged was relaxed down both sides, until saddles, or NEBs with no hump, joined the two ends, or a few rounds had run. The lowest hops found are given, with each sort of end in turn. Rates are from harmonic transition-state theory with quantum modes and no thermal expansion, times Skodje and Truhlar's tunnelling factor for a parabolic barrier. A prefactor is one saddle's rate divided by exp(−barrier/kT), so it includes the zero-point energy, which the barrier leaves out. Every method's rate has r²SCAN's prefactor, in which any other mode within 15 cm⁻¹ of zero counts as 15. The modes are the whole cell's, at the lower cutoff. Structures and charges are r²SCAN's. In, Ga and Zn count as bonded to O within 2.65, 2.35 and 2.5 Å, and to H within 2.45, 2.2 and 2.25. A bond to O is broken or made if it passes that by 0.15 Å on both sides. Coordinates are in Å from the O, the vacant site, the H or the middle of two H.", "film's_making": "The film is modelled by 8 cubic, periodic and stoichiometric cells of 174 atoms, with no surface and no hydrogen of their own. A learned potential cooled each from a melt, at 10 K/ps from 1,900 to 700 K, at no pressure. r²SCAN relaxed the cells to zero pressure, though a cube keeps a shear stress of about 1 GPa, and aged them: it put a vacancy (neutral, and +2) or a proton at each O, or a hydride beside each metal atom, relaxed, undid that and relaxed again, and kept any form that was over 0.04 eV lower with no O–O or metal–metal bond. A wider search can still find lower ones. A sputtered or ALD film isn't made so, and its structure may differ.", "known_errors": "At 34 sites r²SCAN's search was repeated with twice the effort and another seed. Of their 50 lowest barriers, 37 stayed within 0.05 eV. The rest moved by a median of 24%, and three several-fold, mostly as the defect began in another form. At the full cutoff and with opposite finite differences, 12 hops' r²SCAN prefactors moved by 0.08 of a decade (root mean square; 20%), but the harmonic approximation itself wasn't tested. Converged again in cells eight times as large, in r²SCAN at the lower cutoff, 61 barriers moved by 0.10 eV (root mean square; 12% of their mean), and most where the defect rearranges the film widely. Nine more had saddles whose filled level lay over r²SCAN's conduction edge or within 0.3 eV of it, and at least four of those ionised. Even with their electrons kept at the defect, the nine fell by 25% on average (17% in HSE06 at those structures), and two by over 75%. At the same structures, 31 r²SCAN barriers differed in VASP by 0.05 eV (root mean square; 6%). Against the RPA at the same structures, 36 barriers of defects with H were on average 12% lower in r²SCAN, and 7 to 8% in HSE06 and DD-PBE0, while HISS's scattered by 12%. For 24 of bare vacancies, the root mean square difference was 5% in HSE06 and DD-PBE0, 10% in r²SCAN and 14% in HISS.", "lab_check": "We found no measured barrier or rate that is known to be this defect's, so these values are unchecked. Models of films' anneals and transistors' drift that were built on like calculations have missed their tests against measurements.", "cell": {"atoms": "In36 Ga24 Zn12 O102", "side_Å": 12.98, "film's_density_g/cm³": 6.15}, "site": "cell 5, site 151, an O that was chosen beside its cell's widest void", "charges": [{"charge": "0", "start": {"hydrogen_is": "H₂", "hydrogen": [{"nearest_O_Å": 2.39, "its_metals": "In at 2.35 Å (5 O)", "other_H_Å": 0.753, "Bader_charge_e": -0.02}, {"nearest_O_Å": 2.312, "its_metals": "In at 2.40 Å (5 O)", "other_H_Å": 0.753, "Bader_charge_e": 0.01}]}, "search": "33 relaxations at neighbouring places, 32 NEBs and 33 saddles", "hops": [{"hop": "from H₂ to one H on metal and a hydroxyl", "saddles_on_the_way": 1, "H_moves_Å": [0.89, 1.3], "film's_change": {"furthest_move": "O by 0.55 Å", "move_over_0.5_Å": "1 O", "bonds_broken": "1 Ga–O", "bonds_made": "1 In–O and 1 Ga–O"}, "saddle": {"its_unstable_mode_moves_most": "H", "hydrogen": [{"nearest_O_Å": 2.246, "its_metals": "In at 1.96 Å (5 O)", "other_H_Å": 0.901, "Bader_charge_e": -0.36}, {"nearest_O_Å": 1.351, "next_O_Å": 2.56, "between_those_O_Å": 2.96, "nearest_O's_metals": "Zn at 2.04 Å (5 O), In at 2.09 Å (5 O), In at 2.18 Å (6 O)", "its_metals": "In at 2.41 Å (5 O)", "other_H_Å": 0.901, "Bader_charge_e": 0.36}], "atoms_within_3.5_Å_of_the_moving_H_xyz": "H 0.00 0.00 0.00; H -0.19 -0.51 0.72; O 0.32 0.59 -1.17; In -1.63 0.32 1.75; Zn -1.57 0.39 -1.93; O -2.45 0.71 -0.14; O 2.13 -1.38 1.13; In 1.25 -1.04 -2.29; O -0.38 2.34 1.66; In 0.77 2.63 -1.29; In 3.00 0.38 0.48; O 0.83 -2.73 -1.13; O -0.92 -1.43 -2.75; O 2.19 0.91 2.35; O -0.42 -0.06 3.43; Ga 1.62 -3.02 0.49; O 3.10 -0.15 -1.54", "imaginary_wavenumber_cm⁻¹": 539}, "end": {"hydrogen_is": "one H on metal and a hydroxyl", "hydrogen": [{"nearest_O_Å": 2.395, "its_metals": "In at 1.79 Å (5 O)", "other_H_Å": 1.411, "Bader_charge_e": -0.43}, {"nearest_O_Å": 1.004, "next_O_Å": 2.61, "between_those_O_Å": 2.96, "nearest_O's_metals": "Zn at 2.13 Å (5 O), In at 2.14 Å (5 O), In at 2.25 Å (6 O)", "other_H_Å": 1.411, "Bader_charge_e": 0.57}]}, "end_over_the_start_eV": {"r²SCAN": 0.01, "HSE06": -0.07, "DD-PBE0": -0.08, "HISS": -0.06, "HSE06, relaxed": -0.09}, "barrier_eV": {"r²SCAN": 0.24, "HSE06": 0.23, "DD-PBE0": 0.24, "HISS": 0.28, "HSE06, relaxed": 0.23}, "barrier's_range_across_methods": {"eV": 0.05, "percent_of_their_mean": 22}, "zero-point_change_eV": -0.03, "rates": {"100 °C": {"prefactor_THz": 14.0, "log10_of_the_rate_per_second": {"r²SCAN": 9.9, "HSE06": 10.0, "DD-PBE0": 9.9, "HISS": 9.3, "HSE06, relaxed": 10.1}, "range_in_decades": 0.7, "H's_rate_over_D's": 2.0}, "250 °C": {"prefactor_THz": 8.5, "log10_of_the_rate_per_second": {"r²SCAN": 10.6, "HSE06": 10.7, "DD-PBE0": 10.6, "HISS": 10.2, "HSE06, relaxed": 10.7}, "range_in_decades": 0.5, "H's_rate_over_D's": 1.9}, "400 °C": {"prefactor_THz": 6.2, "log10_of_the_rate_per_second": {"r²SCAN": 11.0, "HSE06": 11.1, "DD-PBE0": 11.0, "HISS": 10.7, "HSE06, relaxed": 11.1}, "range_in_decades": 0.4, "H's_rate_over_D's": 1.8}}}, {"hop": "from H₂ to one H on metal and a hydroxyl", "saddles_on_the_way": 1, "H_moves_Å": [1.52, 0.74], "film's_change": {"furthest_move": "O by 0.54 Å", "move_over_0.5_Å": "2 O", "bonds_broken": "1 In–O and 1 Ga–O", "bonds_made": "1 In–O and 1 Ga–O"}, "saddle": {"its_unstable_mode_moves_most": "H", "hydrogen": [{"nearest_O_Å": 1.344, "next_O_Å": 2.54, "between_those_O_Å": 2.89, "nearest_O's_metals": "Ga at 1.86 Å (4 O), In at 2.08 Å (6 O)", "its_metals": "In at 2.19 Å (4 O)", "other_H_Å": 0.921, "Bader_charge_e": 0.35}, {"nearest_O_Å": 2.258, "its_metals": "In at 2.00 Å (4 O)", "other_H_Å": 0.921, "Bader_charge_e": -0.34}], "atoms_within_3.5_Å_of_the_moving_H_xyz": "H 0.00 0.00 0.00; H 0.55 0.45 -0.59; O -0.94 -0.48 0.83; In -0.21 2.18 0.08; O 0.84 1.59 1.80; In -2.16 -1.42 -0.57; Ga -0.28 -0.89 2.52; O 1.70 -2.10 0.15; O -1.25 -1.10 -2.44; In 2.67 0.55 1.54; O -1.17 2.33 -1.76; O 3.25 0.24 -0.48; O 1.56 -0.94 2.81; Ga 2.86 -1.45 -1.08; O -1.87 2.62 1.32", "imaginary_wavenumber_cm⁻¹": 794}, "end": {"hydrogen_is": "one H on metal and a hydroxyl", "hydrogen": [{"nearest_O_Å": 0.992, "next_O_Å": 2.53, "between_those_O_Å": 3.03, "nearest_O's_metals": "Ga at 1.91 Å (4 O), In at 2.13 Å (6 O)", "other_H_Å": 1.521, "Bader_charge_e": 0.58}, {"nearest_O_Å": 2.462, "its_metals": "In at 1.79 Å (4 O)", "other_H_Å": 1.521, "Bader_charge_e": -0.41}]}, "end_over_the_start_eV": {"r²SCAN": 0.2, "HSE06": 0.01, "DD-PBE0": -0.01, "HISS": -0.1, "HSE06, relaxed": 0.02}, "barrier_eV": {"r²SCAN": 0.53, "HSE06": 0.44, "DD-PBE0": 0.43, "HISS": 0.39, "HSE06, relaxed": 0.44}, "barrier's_range_across_methods": {"eV": 0.14, "percent_of_their_mean": 32}, "zero-point_change_eV": 0.01, "rates": {"100 °C": {"prefactor_THz": 2.0, "log10_of_the_rate_per_second": {"r²SCAN": 5.2, "HSE06": 6.4, "DD-PBE0": 6.5, "HISS": 7.1, "HSE06, relaxed": 6.3}, "range_in_decades": 2.0, "H's_rate_over_D's": 2.5}, "250 °C": {"prefactor_THz": 1.3, "log10_of_the_rate_per_second": {"r²SCAN": 7.0, "HSE06": 7.9, "DD-PBE0": 7.9, "HISS": 8.4, "HSE06, relaxed": 7.9}, "range_in_decades": 1.4, "H's_rate_over_D's": 2.2}, "400 °C": {"prefactor_THz": 0.97, "log10_of_the_rate_per_second": {"r²SCAN": 8.0, "HSE06": 8.7, "DD-PBE0": 8.7, "HISS": 9.1, "HSE06, relaxed": 8.7}, "range_in_decades": 1.1, "H's_rate_over_D's": 2.0}}}, {"hop": "H₂ moves to another place", "saddles_on_the_way": 1, "H_moves_Å": [4.55, 5.21], "film's_change": {"furthest_move": "O by 0.57 Å", "move_over_0.5_Å": "1 O", "bonds_broken": "1 Ga–O", "bonds_made": "1 In–O and 1 Ga–O"}, "saddle": {"its_unstable_mode_moves_most": "H", "hydrogen": [{"nearest_O_Å": 1.633, "its_metals": "In at 2.20 Å (5 O)", "other_H_Å": 0.779, "Bader_charge_e": 0.12}, {"nearest_O_Å": 2.053, "its_metals": "In at 2.01 Å (5 O)", "other_H_Å": 0.779, "Bader_charge_e": -0.13}], "atoms_within_3.5_Å_of_the_moving_H_xyz": "H 0.00 0.00 0.00; H -0.21 -0.45 0.60; In -1.07 1.58 0.63; O -0.05 1.60 -1.29; O 1.60 -0.97 -1.29; O -0.04 -1.77 1.54; Ga 1.56 0.85 -1.98; In 1.94 -1.64 0.91; O -2.70 0.35 0.00; O 0.29 2.32 1.98; In -0.02 -1.66 -2.63; O 2.89 0.26 1.35; O -2.06 0.35 2.65; O -1.94 -0.73 -2.68", "imaginary_wavenumber_cm⁻¹": 192}, "end": {"hydrogen_is": "H₂", "hydrogen": [{"nearest_O_Å": 1.992, "its_metals": "In at 2.30 Å (6 O)", "other_H_Å": 0.744, "Bader_charge_e": 0.0}, {"nearest_O_Å": 2.069, "its_metals": "In at 2.23 Å (6 O)", "other_H_Å": 0.744, "Bader_charge_e": -0.02}]}, "end_over_the_start_eV": {"r²SCAN": 0.89, "HSE06": 0.83, "DD-PBE0": 0.82, "HISS": 0.77, "HSE06, relaxed": 0.83}, "barrier_eV": {"r²SCAN": 1.42, "HSE06": 1.28, "DD-PBE0": 1.27, "HISS": 1.17, "HSE06, relaxed": 1.27}, "barrier's_range_across_methods": {"eV": 0.25, "percent_of_their_mean": 20}, "zero-point_change_eV": 0.08, "rates": {"100 °C": {"prefactor_THz": 0.22, "log10_of_the_rate_per_second": {"r²SCAN": -7.9, "HSE06": -5.9, "DD-PBE0": -5.8, "HISS": -4.5, "HSE06, relaxed": -5.8}, "range_in_decades": 3.4, "H's_rate_over_D's": 1.1}, "250 °C": {"prefactor_THz": 0.32, "log10_of_the_rate_per_second": {"r²SCAN": -2.2, "HSE06": -0.8, "DD-PBE0": -0.7, "HISS": 0.2, "HSE06, relaxed": -0.8}, "range_in_decades": 2.4, "H's_rate_over_D's": 1.3}, "400 °C": {"prefactor_THz": 0.36, "log10_of_the_rate_per_second": {"r²SCAN": 0.9, "HSE06": 2.0, "DD-PBE0": 2.1, "HISS": 2.8, "HSE06, relaxed": 2.0}, "range_in_decades": 1.9, "H's_rate_over_D's": 1.3}}}]}], "note_on_the_runs": "A run of rough relaxations has up to four, with the time of all and the steps of the longest.", "run_times": ["rough r²SCAN relaxations of a search, in our DFT code, 9 runs (176 atoms): 181 to 1,873 s each on 4 vCPUs (AMD EPYC, Intel Xeon).", "rough r²SCAN bands, with their saddles and descents, in our DFT code, 19 runs (176 atoms): 85 to 3,879 s each on 8 vCPUs (AMD EPYC, Intel Xeon).", "rough r²SCAN bands, with their saddles and descents, in our DFT code, 13 runs (176 atoms): 182 to 5,297 s each on 4 vCPUs (AMD EPYC, Intel Xeon).", "r²SCAN saddle search and single point, in our DFT code, 3 runs (176 atoms): 628 to 762 s each on 8 vCPUs (Intel Xeon).", "single points in HSE06, DD-PBE0, HISS, with the search for lower states, in our DFT code, 6 runs (176 atoms): 45 to 59 s each on one H100.", "HSE06 saddle search and single point, in our DFT code, 3 runs (176 atoms): 31 to 34 s each on one H100.", "r²SCAN relaxation and single point, in our DFT code, 3 runs (176 atoms): 488 to 726 s each on 8 vCPUs (Intel Xeon).", "HSE06 relaxation and single point, in our DFT code, 3 runs (176 atoms): 26 to 31 s each on one H100.", "the whole cell's rough r²SCAN force constants, by finite differences, in our DFT code, 4 runs (176 atoms): 215 to 244 s each on one H100."]}